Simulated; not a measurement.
{"material": "P6₃/mmc BaNiO₃(10-10) on C2/c Ta₂O₅(100)", "family": "junctions of semiconductors and insulators", "design": {"substrate": "Ta2O5", "film": "BaNiO3", "fit": 1}, "method": "One abrupt interface between two stoichiometric slabs in vacuum, at 0 K, with the film strained to the substrate. Indices are on the axes of each space group's standard setting. Each crystal was relaxed beforehand in r²SCAN+rVV10 in VASP. The learned potential PET-MAD ranked its faces and endings, and with D3 chose the arrangement, and but for magnetic metals and some other magnets set the film's thinning and inner displacements and each slab's far face, which DFT holds as they are. r²SCAN+rVV10 in our DFT code (PAW, 480 eV, dipole correction) relaxed up to 6 Å on each side of the interface, and the same atoms of each slab alone, for up to three pairs of endings. The values are those of the pair with the highest work of separation less the cost of its two cuts, which is the potential's less what the bare slabs gain in DFT. Band edges are those of the unstrained bulk crystals in HSE06, plus any spin–orbit shift from r²SCAN in VASP, lined up by the atoms' potentials in each slab's middle, and followed to the interface along any field there.", "check_against_measurements": {"summary": "The valence offsets were compared with published measurements on 103 pairs, whatever face was measured, and the conduction offsets on 40, many of them derived from measured gaps. They were 0.91 and 0.93 eV off (root mean square). Half of the valence offsets were within 0.38 eV, but 19 missed by over 1 eV, and the worst by 3.9 eV. Sorted afterwards, those with a face that is said to be made neutral by a partly filled plane, or with a warning of a field, did no better than predicting no change, and those with a gap of over 6 eV were about 1.2 eV off. The work and the dipole are unchecked. About a fifth of the library was added after this comparison: most of its magnets, ordered alloys and semimetals, every crystal of over 24 atoms, and those with Pr, Nd or a noble gas.", "properties": {"valence offset": {"bar": "missed, with a mean error in a change of 0.92 eV, against a bar of 0.35 and 1.76 for predicting no change", "least_change_taken_as_resolved": "0.95 eV"}, "conduction offset": {"bar": "missed, with a mean error in a change of 0.70 eV, against a bar of 0.35 and 1.42 for predicting no change", "least_change_taken_as_resolved": "0.95 eV"}}}, "known_limit": "Our DFT code often warns that a k-mesh, which is shifted off Γ, lacks the crystal's symmetry. For 107 bulk crystals with that warning, the HSE06 gaps were within 0.1 eV of VASP's. Its effect on the slabs is untested.", "warnings": ["This is the B form of Ta₂O₅, which is made under pressure, and not the form of usual films.", "Nothing tests how far the two crystals would react in time, or whether this interface could be grown. Other faces, endings or oxygen contents can give very different values."], "substrate": {"formula": "Ta2O5", "space_group": "C2/c", "lattice_lengths_A": [12.798, 4.838, 5.511], "face": "(100)", "cells_in_the_ending": 1, "outer_planes_before_relaxing": "O₂, Ta₂ at 0.8 Å, O₂ at 1.2 Å, O₂ at 2.5 Å", "on_the_relaxed_bare_face": "each element's outermost atom lies at a depth of 0.0 Å for O and 0.8 Å for Ta", "hse06_gap_eV": 4.69, "r2scan_rvv10_gap_without_spin_orbit_coupling_eV": 3.68, "spin_orbit_coupling_included": true, "bare_ionisation_energy_eV": 8.86, "bare_electron_affinity_eV": 4.17}, "film": {"formula": "BaNiO3", "space_group": "P6_3/mmc", "lattice_lengths_A": [5.616, 5.616, 4.764], "face": "(10-10)", "cells_in_the_ending": 1, "outer_planes_before_relaxing": "BaO, O₂ at 0.9 Å, Ni₂ at 1.6 Å, O₂ at 2.3 Å", "on_the_relaxed_bare_face": "each element's outermost atom lies at a depth of 0.0 Å for Ba, 0.0 Å for O and 1.4 Å for Ni", "note": "The lattice lengths are the unstrained crystal's, and the bare levels the strained film's.", "hse06_gap_eV": 3.2, "r2scan_rvv10_gap_without_spin_orbit_coupling_eV": 1.62, "spin_orbit_coupling_included": true, "bare_ionisation_energy_eV": 5.25, "bare_electron_affinity_eV": 2.05}, "fit": "1 cell of BaNiO₃(10-10) on 1 of Ta₂O₅(100), with [0001] along [010], in 26.7 Å² and 92 atoms; the film is strained by +1.6% and −1.9% in the plane and +0.5% along its normal", "values": {"valence_offset_eV": 0.69, "conduction_offset_eV": -0.8, "work_of_separation_J_per_m2": 0.96, "shortest_distance_across_A": 2.23, "interface_dipole_eV": -2.92, "alignment": "straddling (type I), with the lower conduction edge in BaNiO₃ and the higher valence edge in BaNiO₃"}, "standard_errors": {}, "definitions": {"valence_offset_eV": "The film's valence edge less the substrate's.", "conduction_offset_eV": "The film's conduction edge less the substrate's.", "work_of_separation_J_per_m2": "The energy to part the interface into two relaxed slabs, with the film still strained.", "shortest_distance_across_A": "The shortest distance between an atom of the substrate and one of the film.", "interface_dipole_eV": "How far joining raises the film's levels against the substrate's, from where a common vacuum level puts them."}, "search": ["the learned potential PET-MAD, with D3's dispersion, relaxed 32 placings, and has a work of separation of 0.92 J/m² for this one", "Ta₂O₅ ends, before relaxing and in one cell of its face, in O₂, Ta₂ at 0.8 Å, O₂ at 1.2 Å, O₂ at 2.5 Å", "BaNiO₃ ends, before relaxing and in one cell of its face, in BaO, O₂ at 0.9 Å, Ni₂ at 1.6 Å, O₂ at 2.3 Å"], "other_endings": [], "bonding": "shortest distance across 2.23 Å (O–Ta, the film's atom first); contacts within 1.17 times their covalent radii and 0.7 Å of both atoms' shortest: O–Ta 3.8 per nm² at 2.23 Å, Ba–O 15.0 per nm² at 2.59–3.17 Å", "structure": {"cell_A": [[4.838, 0.0, 0.0], [0.0, 5.511, 0.0], [0.0, 0.0, 56.0]], "symbols": "O O Ta Ta O O O O O O Ta Ta O O O O Ta Ta O O O O O O Ta Ta O O O O Ta Ta O O O O O O Ta Ta O O Ba O O O Ni Ni O O O Ba Ba O O O Ni Ni O O O Ba Ba O O O Ni Ni O O O Ba Ba O O O Ni Ni O O O Ba Ba O O O Ni Ni O O O Ba", "substrate_atoms": 42, "positions_from_the_learned_potential_A": [[0.14, 5.14, 7.06], [4.69, 2.39, 7.06], [1.07, 3.65, 7.87], [3.75, 0.89, 7.87], [2.27, 2.12, 7.87], [2.56, 4.88, 7.87], [4.34, 0.99, 9.66], [0.49, 3.74, 9.66], [2.7, 2.86, 11.0], [2.14, 0.11, 11.0], [3.64, 1.34, 11.39], [1.2, 4.09, 11.4], [4.49, 5.05, 12.21], [0.35, 2.29, 12.21], [2.77, 1.22, 13.31], [2.07, 3.98, 13.31], [3.61, 4.94, 14.13], [1.23, 2.19, 14.13], [4.56, 3.41, 14.52], [0.27, 0.66, 14.52], [1.96, 2.55, 15.86], [2.88, 5.3, 15.86], [0.27, 4.44, 17.21], [4.56, 1.68, 17.21], [1.23, 2.91, 17.59], [3.61, 0.15, 17.59], [2.07, 1.12, 18.41], [2.77, 3.88, 18.41], [0.33, 2.81, 19.52], [4.47, 0.03, 19.52], [1.21, 0.99, 20.25], [3.66, 3.76, 20.42], [2.12, 4.98, 20.73], [2.68, 2.23, 20.74], [4.22, 4.1, 22.2], [0.39, 1.37, 21.93], [2.59, 0.3, 23.86], [2.24, 2.97, 23.88], [3.69, 4.21, 24.07], [1.07, 1.45, 23.66], [4.71, 2.63, 24.56], [0.19, 0.01, 24.57], [0.98, 1.43, 48.94], [0.98, 4.18, 48.93], [3.4, 5.44, 48.2], [3.41, 2.92, 48.2], [4.61, 4.18, 47.52], [2.2, 4.18, 47.52], [0.99, 2.93, 46.79], [0.99, 5.43, 46.79], [3.41, 4.18, 46.07], [3.4, 1.43, 45.82], [0.98, 4.18, 44.21], [0.98, 1.43, 44.01], [3.4, 2.66, 43.3], [3.4, 0.2, 43.31], [4.61, 1.43, 42.58], [2.19, 1.43, 42.58], [0.98, 0.2, 41.85], [0.98, 2.66, 41.85], [3.4, 1.43, 41.14], [3.4, 4.18, 40.95], [0.98, 1.43, 39.32], [0.98, 4.18, 39.12], [3.4, 5.41, 38.42], [3.4, 2.95, 38.42], [4.61, 4.18, 37.69], [2.19, 4.18, 37.69], [0.98, 2.95, 36.96], [0.98, 5.41, 36.96], [3.4, 4.18, 36.25], [3.4, 1.43, 36.06], [0.98, 4.18, 34.43], [0.98, 1.43, 34.23], [3.4, 2.66, 33.53], [3.4, 0.2, 33.53], [4.61, 1.43, 32.8], [2.19, 1.43, 32.8], [0.98, 0.2, 32.07], [0.98, 2.66, 32.07], [3.4, 1.43, 31.36], [3.37, 4.18, 31.15], [0.93, 1.43, 29.54], [1.03, 4.18, 29.29], [3.46, 5.41, 28.61], [3.46, 2.96, 28.59], [4.67, 4.19, 27.84], [2.23, 4.19, 27.86], [1.04, 2.94, 27.2], [1.04, 5.45, 27.23], [3.42, 4.2, 26.35], [3.35, 1.43, 26.43]], "relaxed_positions_A": [[0.14, 5.14, 7.06], [4.69, 2.39, 7.06], [1.07, 3.65, 7.87], [3.75, 0.89, 7.87], [2.27, 2.12, 7.87], [2.56, 4.88, 7.87], [4.34, 0.99, 9.66], [0.49, 3.74, 9.66], [2.7, 2.86, 11.0], [2.14, 0.11, 11.0], [3.64, 1.34, 11.39], [1.2, 4.09, 11.4], [4.49, 5.05, 12.21], [0.35, 2.29, 12.21], [2.77, 1.22, 13.31], [2.07, 3.98, 13.31], [3.61, 4.94, 14.13], [1.23, 2.19, 14.13], [4.56, 3.41, 14.52], [0.27, 0.66, 14.52], [1.96, 2.55, 15.86], [2.88, 5.3, 15.86], [0.27, 4.44, 17.21], [4.56, 1.68, 17.21], [1.23, 2.91, 17.59], [3.61, 0.15, 17.59], [2.07, 1.12, 18.41], [2.77, 3.88, 18.41], [0.33, 2.82, 19.52], [4.47, 0.03, 19.52], [1.21, 1.0, 20.25], [3.66, 3.78, 20.43], [2.13, 4.99, 20.73], [2.67, 2.25, 20.75], [4.22, 4.09, 22.2], [0.37, 1.37, 21.93], [2.59, 0.29, 23.84], [2.24, 2.98, 23.87], [3.7, 4.21, 24.11], [1.08, 1.45, 23.65], [4.71, 2.61, 24.55], [0.21, 0.01, 24.57], [0.96, 1.43, 48.89], [0.97, 4.19, 48.88], [3.39, 5.45, 48.16], [3.39, 2.92, 48.15], [4.59, 4.19, 47.47], [2.19, 4.19, 47.47], [0.97, 2.94, 46.74], [0.97, 5.43, 46.74], [3.39, 4.19, 46.02], [3.38, 1.43, 45.77], [0.97, 4.19, 44.16], [0.97, 1.43, 43.96], [3.39, 2.66, 43.26], [3.38, 0.2, 43.26], [4.59, 1.43, 42.53], [2.18, 1.43, 42.53], [0.97, 0.2, 41.8], [0.97, 2.66, 41.8], [3.38, 1.43, 41.09], [3.38, 4.19, 40.9], [0.97, 1.43, 39.27], [0.97, 4.19, 39.07], [3.39, 5.42, 38.37], [3.38, 2.96, 38.37], [4.59, 4.19, 37.64], [2.18, 4.19, 37.64], [0.97, 2.95, 36.91], [0.97, 5.42, 36.91], [3.38, 4.19, 36.2], [3.38, 1.43, 36.01], [0.97, 4.19, 34.38], [0.97, 1.43, 34.18], [3.39, 2.66, 33.48], [3.38, 0.2, 33.48], [4.59, 1.43, 32.75], [2.18, 1.43, 32.75], [0.97, 0.2, 32.02], [0.97, 2.66, 32.02], [3.38, 1.43, 31.31], [3.37, 4.19, 31.1], [0.93, 1.43, 29.5], [1.03, 4.18, 29.25], [3.46, 5.41, 28.58], [3.46, 2.96, 28.56], [4.67, 4.19, 27.82], [2.23, 4.19, 27.84], [1.04, 2.95, 27.17], [1.04, 5.44, 27.2], [3.42, 4.21, 26.32], [3.35, 1.43, 26.41]], "largest_force_eV_per_A": 0.038}, "run_times": ["structure search with the learned potential PET-MAD and D3 (92 atoms): 153 s on 16 vCPUs (AMD EPYC).", "r²SCAN+rVV10 potentials and edges of a bulk crystal in our DFT code, 2 runs (10 to 14 atoms): 5 to 9 s each on 16 vCPUs (AMD EPYC, Intel Xeon).", "HSE06 band edges of a bulk crystal in our DFT code, 2 runs (10 to 14 atoms): 9 to 10 s each on 16 vCPUs (AMD EPYC).", "r²SCAN+rVV10 relaxation of a slab in our DFT code, 3 runs (42 to 92 atoms): 27 to 238 s each on 16 vCPUs (AMD EPYC).", "r²SCAN+rVV10 single point of a slab in our DFT code, 3 runs (42 to 92 atoms): 13 to 83 s each on 16 vCPUs (AMD EPYC)."]}